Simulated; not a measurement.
{"property": "binding of a point defect to a dislocation", "host": "Ta", "host_structure": "bcc", "dislocation": "1/2⟨111⟩ edge dislocation", "burgers_vector": "1/2⟨111⟩, 2.84 Å long", "line": "⟨112⟩", "glide_plane": "{110}", "defect": "Ge in place of Ta", "series": ["Substitutes for Ta, and its vacancy, at the 1/2⟨111⟩ edge dislocation in Ta, by defect", "Ge in place of Ta at the dislocations of Ta, by dislocation", "Substitutional Ge at the 1/2⟨111⟩ edge dislocation in bcc elements, by host"], "definition": "The defect's energy in the perfect crystal less that at its best place found at the core, each over the same cell without it, so that a positive value means attraction. The defect is defined by the atoms added and removed, and may take any shape.", "cell": "A periodic cell of 414 atoms, 8.0 Å long along the line, has two straight dislocations of opposite sign. Each lies 20 Å from the nearest other, and the cell was strained to cancel its mean normal stresses across the line, which leaves shear stresses of up to 0.3 GPa. One dislocation takes the defect.", "method": "Plane-wave PAW DFT in our DFT code, at 0 K, with no vibrations or spin–orbit coupling. Every run has a cutoff of 330 eV (the middle of its fade, and below the program's default for many elements), with our DFT code's larger frozen core for Ta, and Gaussian smearing of 0.25 eV. PBEsol relaxed the structures, at its own lattice. The values in r²SCAN and RPBE are single points on those, scaled to each one's own volume. Each supercell's energy follows our DFT code's search for lower electronic states, magnetic ones included. The reference is a perfect supercell of 216 atoms with the same length along the line. Forces are under 0.02 eV/Å, with the atoms over 11 Å across the line from the defect held, on a 1×1×2 k-mesh that is shifted by a quarter step. Half-shifted meshes of 2×2×8 and 3×3×8 in the two cells, run from the same moments with no new search, change PBEsol's binding by -0.06 eV, which is added to each method's value. They also decide between places within 0.08 eV.", "search": "At the core the learned potential PET-MAD made 47 relaxations, from unlike sites and from random leaps. DFT relaxed 6 structures: the lowest of those and some sites picked for their strain or bonding. The perfect crystal was searched likewise, with 1 in DFT.", "known_errors": "This kind of calculation narrowly missed its check against measurements. r²SCAN gave 9 of 13 bindings within a factor of 1.5 (median error 18%), while H in Al, N in Fe, O in Ta and Ag in Al were 36 to 70% too weak. Differences between like cases had 13 of 16 signs right, but a median error of 53%, where 50% was allowed. That covers only the hosts Al, Fe, Ni, Cu, Ag, Ta and W. In a test with embedded-atom potentials, this cell bound a vacancy 8% more strongly in W and 2% more strongly in Fe than a cell over twice as wide. In 5 DFT repeats, a line at least half as long again changed the binding by 0.015 eV (3%) on average. In 11 random cases, a search twice as wide and from another seed changed none by over 0.03 eV (3%). On nine bindings in Al, Cu, Mo and W, eight of them in smaller cells, r²SCAN in VASP differed by 0.012 eV (2%) on average, and by at most 0.035 eV (9%). On 27 in Al, Nb and Ta it differed by 0.029 eV (4%) on average, and most for Fe, whose moments differed too: by 0.12 eV (14%) in Ta, and by 0.23 eV in Nb, where our DFT code found no binding. In 58 tests of r²SCAN, PBEsol and RPBE on small cells, these settings gave forces within 0.5% of those at 600 eV with the default cores.", "binding_energy_eV": {"PBEsol": 0.82, "r²SCAN": 0.82, "RPBE": 0.77}, "agreement": "All find attraction. They span 0.05 eV, or 6% of their mean size.", "by_place": {"about": "PBEsol's binding at each unlike place that it relaxed, on the relaxations' mesh, plus the finer meshes' change of the best place's binding. So the other rows can be 0.1 eV off.", "columns": ["x from the core's middle (Å)", "y", "the clean site's volume (% over the crystal's)", "nearest atoms", "binding (eV)"], "rows": [[0.0, -0.8, -2.7, "12 Ta at 2.57–3.15 Å", 0.82], [-0.9, -0.8, -3.2, "11 Ta at 2.56–3.11 Å", 0.81], [-1.8, -0.8, -3.3, "11 Ta at 2.57–3.13 Å", 0.76], [0.0, -3.2, -3.8, "12 Ta at 2.70–3.15 Å", 0.12], [0.8, 1.8, 11.5, "10 Ta at 2.68–3.16 Å", 0.02], [-14.5, 0.0, -0.3, "14 Ta at 2.83–3.29 Å", -0.02, "between the dislocations"]]}, "structures_in_PBEsol": {"about": "Of the main states. Atoms are given in Å from the guest, with z along the line, and at the core y normal to {110}. The crystal's nearest neighbours are 2.84 Å apart. A Löwdin charge depends on its basis, and suits only a comparison of the two places.", "clean_core": {"atoms_unlike_the_crystal's_by_common_neighbour_analysis_in_8.04_ang_of_line": {"other": 13}}, "at_the_core": {"ang_from_the_core's_middle": 0.8, "side": "the extra half-plane's (compressed)", "clean_site's_Voronoi_volume_percent_over_the_crystal's": -2.7, "nearest_atoms": "12 Ta at 2.57–3.15 Å", "ang_off_its_site": 0.17, "host_atoms_that_moved_over_0.3_bonds": 0, "Lowdin_charge_e": -0.41, "moment_added_to_the_cell_muB": 0.0, "atoms": ["Ge 0.00 0.00 0.00", "Ta -2.55 0.28 -0.15", "Ta 2.55 0.27 0.16", "Ta 0.90 -2.25 -1.33", "Ta -0.91 -2.25 1.33", "Ta 0.51 2.51 1.34", "Ta -0.53 2.51 -1.34", "Ta -0.86 0.13 -2.78", "Ta 0.86 0.13 2.78", "Ta 1.69 0.19 -2.48", "Ta -1.69 0.20 2.49", "Ta 1.80 -2.20 1.36", "Ta -1.81 -2.20 -1.36", "Ta 2.75 2.67 -1.31", "Ta -2.76 2.67 1.32"]}, "in_the_perfect_crystal": {"nearest_atoms": "14 Ta at 2.84–3.28 Å", "ang_off_its_site": 0.0, "host_atoms_that_moved_over_0.3_bonds": 0, "Lowdin_charge_e": -0.45, "moment_added_to_the_cell_muB": 0.0, "atoms": ["Ge 0.00 0.00 0.00", "Ta -2.84 0.01 0.00", "Ta 2.85 0.00 0.00", "Ta 0.95 -2.32 -1.34", "Ta -0.94 2.33 1.34", "Ta -0.94 -2.33 1.35", "Ta 0.94 2.33 -1.35", "Ta -0.95 0.00 -2.70", "Ta 0.95 0.00 2.70", "Ta -1.89 0.00 2.67", "Ta 1.89 0.00 -2.67", "Ta -1.89 -2.31 -1.34", "Ta 1.89 2.31 1.34", "Ta 1.90 -2.32 1.34", "Ta -1.89 2.32 -1.34"]}}, "run_times": ["PBEsol relaxation of the host alone in the dipole's cell, with a search for lower electronic states, in our DFT code (414 atoms): 88 s on one H200.", "a search of a defect's sites and shapes, with the learned potential PET-MAD, 2 runs (216 to 414 atoms): 89 to 108 s each on 16 vCPUs (AMD EPYC, Intel Xeon).", "PBEsol relaxation of the defect in the dipole's cell, with a search for lower electronic states, in our DFT code, 6 runs (414 atoms): 76 to 90 s each on one H100.", "PBEsol single point of the host alone in the dipole's cell, on a finer mesh, in our DFT code (414 atoms): 34 s on one H100.", "PBEsol single point of the defect in the dipole's cell, on a finer mesh, in our DFT code, 3 runs (414 atoms): 34 to 35 s each on one H100.", "r²SCAN single point of the defect in the dipole's cell, with a search for lower electronic states, in our DFT code (414 atoms): 118 s on one H100.", "r²SCAN single point of the host alone in the dipole's cell, with a search for lower electronic states, in our DFT code (414 atoms): 118 s on one H100.", "RPBE single point of the defect in the dipole's cell, with a search for lower electronic states, in our DFT code (414 atoms): 89 s on one H100.", "RPBE single point of the host alone in the dipole's cell, with a search for lower electronic states, in our DFT code (414 atoms): 64 s on one H200.", "PBEsol relaxation of the host alone in the perfect supercell, with a search for lower electronic states, in our DFT code (216 atoms): 687 s on 16 vCPUs (AMD EPYC).", "PBEsol relaxation of the defect in the perfect supercell, with a search for lower electronic states, in our DFT code (216 atoms): 28 s on one H100.", "PBEsol single point of the host alone in the perfect supercell, on a finer mesh, in our DFT code (216 atoms): 20 s on one H200.", "PBEsol single point of the defect in the perfect supercell, on a finer mesh, in our DFT code (216 atoms): 20 s on one H100.", "r²SCAN single point of the defect in the perfect supercell, with a search for lower electronic states, in our DFT code (216 atoms): 47 s on one H100.", "r²SCAN single point of the host alone in the perfect supercell, with a search for lower electronic states, in our DFT code (216 atoms): 1,145 s on 16 vCPUs (AMD EPYC).", "RPBE single point of the defect in the perfect supercell, with a search for lower electronic states, in our DFT code (216 atoms): 25 s on one H100.", "RPBE single point of the host alone in the perfect supercell, with a search for lower electronic states, in our DFT code (216 atoms): 814 s on 16 vCPUs (AMD EPYC)."]}